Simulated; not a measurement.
{"series": "Cu clusters on bare RuO₂(110)", "what_changes": "the number of atoms", "about": "These values are gathered from the members' own records, and the series may have further members that aren't given here. A pair of members is compared in the methods that have both. The methods disagree on it if two put it in opposite orders, each by more than any stated margin, and it's otherwise too close to tell if one is within that margin. Signs are counted likewise. A percentage is null where the mean size is within the margin. Agreement between methods doesn't show that they're right.", "quantities": [{"quantity": "heaped less flat, for the whole cluster (positive if flat is lower), in eV", "methods_and_checks": ["Slab DFT in our DFT code, on the lowest flat and heaped clusters that a search with learned potentials and DFT found. Each semilocal method relaxed those, and any hybrid's or VASP's values are single points. A positive binding is a gain. One that breaks or much stretches a bond of the slab counts as reacted, and is used only where no other was found, or where most clusters react. A cluster is heaped if an atom sits on top of others, or stands over 1.2 Å above one and clearly further from the slab, so an upright one counts. Any other is called flat, and can be tilted, puckered or even three-dimensional. Either may be a saddle. This method missed our own marks against measurements. In r²SCAN+rVV10, dimers' binding on metals had a median error of 47% (0.09 eV; always guessing the measured median gives 34%), too strong in 6 of 14, with the right sign in 10 of 11 changes over 0.1 eV. Lone atoms' binding, nearly all on metals, had a median error of 26% (0.53 eV; always guessing the measured median gives 15%), too strong in 21 of 26, with the right sign in 48 of 62 changes over 0.1 eV. Whether the flat cluster of six is the lower gave the observed wetting in 50 of 59 pairs, and wrongly said 'wets' in 9 and 'does not wet' in 0, while guessing that metals alone are wetted gets 50. No nitride, silica or passivated face was among these. The search can miss a form's lowest cluster, and the slab, its mesh or a sheet's cell can be too small. A search of twice the effort from another seed, on 25 random pairs whose surface mostly stays intact, ended over 0.1 eV lower for 8 of 129 structures and as much higher for 1 (by at most 1.2 eV, or 11% of that one's binding against free atoms). It found 6 forms that the first hadn't, and missed 3. With a denser mesh (and a metal one layer thicker) or a wider sheet, the binding per atom of 12 clusters of four against free atoms moved by at most 0.09 eV (2%). Heaped less flat moved by at most 0.11 eV (10% of its mean size), but for one case whose new search missed the lowest heap, by 2.0 eV."], "members": [{"member": "2 atoms", "note": "In r²SCAN+rVV10 and RPBE its lone adatom is another, from a wider search. Its own record lists doubts.", "PBEsol": 2.12, "r²SCAN+rVV10": 2.13, "RPBE": 1.62}, {"member": "3 atoms", "note": "In r²SCAN+rVV10 and RPBE its lone adatom is another, from a wider search. Its own record lists doubts.", "PBEsol": 0.28, "r²SCAN+rVV10": 0.44, "RPBE": -0.16}, {"member": "4 atoms", "note": "In r²SCAN+rVV10 and RPBE its lone adatom is another, from a wider search. Its own record lists doubts.", "PBEsol": 0.85, "r²SCAN+rVV10": 0.83, "RPBE": 0.56}, {"member": "5 atoms", "note": "In r²SCAN+rVV10 and RPBE its lone adatom is another, from a wider search. Its own record lists doubts.", "PBEsol": -0.78, "r²SCAN+rVV10": -0.74, "RPBE": -0.93}, {"member": "6 atoms", "note": "In r²SCAN+rVV10 and RPBE its lone adatom is another, from a wider search. Its own record lists doubts.", "PBEsol": 0.01, "r²SCAN+rVV10": 0.23, "RPBE": -0.42}], "agreement": {"margin": 0.05, "all methods": {"on_each_member's_sign": {"agree": 3, "disagree": 2}, "on_each_pair's_order": {"agree": 10, "disagree": 0}}, "r²SCAN+rVV10 against PBEsol": {"on_each_member's_sign": {"agree": 4, "disagree": 0, "too_close_to_tell": 1}, "on_each_pair's_order": {"agree": 10, "disagree": 0}, "mean_difference": 0.082, "mean_absolute_difference_as_percent_of_the_mean_size": 11.1, "mean_absolute_difference_in_changes_between_members_as_percent_of_their_mean_size": 9.5}, "RPBE against PBEsol": {"on_each_member's_sign": {"agree": 3, "disagree": 1, "too_close_to_tell": 1}, "on_each_pair's_order": {"agree": 10, "disagree": 0}, "mean_difference": -0.362, "mean_absolute_difference_as_percent_of_the_mean_size": 44.8, "mean_absolute_difference_in_changes_between_members_as_percent_of_their_mean_size": 12.8}}}, {"quantity": "binding of the last atom, against a lone adatom, in eV", "methods_and_checks": ["Slab DFT in our DFT code, on the lowest flat and heaped clusters that a search with learned potentials and DFT found. Each semilocal method relaxed those, and any hybrid's or VASP's values are single points. A positive binding is a gain. One that breaks or much stretches a bond of the slab counts as reacted, and is used only where no other was found, or where most clusters react. A cluster is heaped if an atom sits on top of others, or stands over 1.2 Å above one and clearly further from the slab, so an upright one counts. Any other is called flat, and can be tilted, puckered or even three-dimensional. Either may be a saddle. This method missed our own marks against measurements. In r²SCAN+rVV10, dimers' binding on metals had a median error of 47% (0.09 eV; always guessing the measured median gives 34%), too strong in 6 of 14, with the right sign in 10 of 11 changes over 0.1 eV. Lone atoms' binding, nearly all on metals, had a median error of 26% (0.53 eV; always guessing the measured median gives 15%), too strong in 21 of 26, with the right sign in 48 of 62 changes over 0.1 eV. Whether the flat cluster of six is the lower gave the observed wetting in 50 of 59 pairs, and wrongly said 'wets' in 9 and 'does not wet' in 0, while guessing that metals alone are wetted gets 50. No nitride, silica or passivated face was among these. The search can miss a form's lowest cluster, and the slab, its mesh or a sheet's cell can be too small. A search of twice the effort from another seed, on 25 random pairs whose surface mostly stays intact, ended over 0.1 eV lower for 8 of 129 structures and as much higher for 1 (by at most 1.2 eV, or 11% of that one's binding against free atoms). It found 6 forms that the first hadn't, and missed 3. With a denser mesh (and a metal one layer thicker) or a wider sheet, the binding per atom of 12 clusters of four against free atoms moved by at most 0.09 eV (2%). Heaped less flat moved by at most 0.11 eV (10% of its mean size), but for one case whose new search missed the lowest heap, by 2.0 eV."], "members": [{"member": "2 atoms", "note": "In r²SCAN+rVV10 and RPBE its lone adatom is another, from a wider search. Its own record lists doubts.", "PBEsol": 1.47, "r²SCAN+rVV10": 1.17, "RPBE": 1.2}, {"member": "3 atoms", "note": "In r²SCAN+rVV10 and RPBE its lone adatom is another, from a wider search. Its own record lists doubts.", "PBEsol": 0.62, "r²SCAN+rVV10": 0.66, "RPBE": 0.53}, {"member": "4 atoms", "note": "In r²SCAN+rVV10 and RPBE its lone adatom is another, from a wider search. Its own record lists doubts.", "PBEsol": 1.45, "r²SCAN+rVV10": 1.28, "RPBE": 0.95}, {"member": "5 atoms", "note": "In r²SCAN+rVV10 and RPBE its lone adatom is another, from a wider search. Its own record lists doubts.", "PBEsol": 1.15, "r²SCAN+rVV10": 1.09, "RPBE": 1.05}, {"member": "6 atoms", "note": "In r²SCAN+rVV10 and RPBE its lone adatom is another, from a wider search. Its own record lists doubts.", "PBEsol": 0.46, "r²SCAN+rVV10": 0.67, "RPBE": 0.54}], "agreement": {"margin": 0.05, "all methods": {"on_each_member's_sign": {"agree": 5, "disagree": 0}, "on_each_pair's_order": {"agree": 7, "disagree": 2, "too_close_to_tell": 1}}, "r²SCAN+rVV10 against PBEsol": {"on_each_member's_sign": {"agree": 5, "disagree": 0}, "on_each_pair's_order": {"agree": 8, "disagree": 0, "too_close_to_tell": 2}, "mean_difference": -0.056, "mean_absolute_difference_as_percent_of_the_mean_size": 15.1, "mean_absolute_difference_in_changes_between_members_as_percent_of_their_mean_size": 43.2}, "RPBE against PBEsol": {"on_each_member's_sign": {"agree": 5, "disagree": 0}, "on_each_pair's_order": {"agree": 7, "disagree": 1, "too_close_to_tell": 2}, "mean_difference": -0.176, "mean_absolute_difference_as_percent_of_the_mean_size": 20.2, "mean_absolute_difference_in_changes_between_members_as_percent_of_their_mean_size": 47.0}}}, {"quantity": "energy per atom over the bulk metal, in eV", "methods_and_checks": ["Slab DFT in our DFT code, on the lowest flat and heaped clusters that a search with learned potentials and DFT found. Each semilocal method relaxed those, and any hybrid's or VASP's values are single points. A positive binding is a gain. One that breaks or much stretches a bond of the slab counts as reacted, and is used only where no other was found, or where most clusters react. A cluster is heaped if an atom sits on top of others, or stands over 1.2 Å above one and clearly further from the slab, so an upright one counts. Any other is called flat, and can be tilted, puckered or even three-dimensional. Either may be a saddle. This method missed our own marks against measurements. In r²SCAN+rVV10, dimers' binding on metals had a median error of 47% (0.09 eV; always guessing the measured median gives 34%), too strong in 6 of 14, with the right sign in 10 of 11 changes over 0.1 eV. Lone atoms' binding, nearly all on metals, had a median error of 26% (0.53 eV; always guessing the measured median gives 15%), too strong in 21 of 26, with the right sign in 48 of 62 changes over 0.1 eV. Whether the flat cluster of six is the lower gave the observed wetting in 50 of 59 pairs, and wrongly said 'wets' in 9 and 'does not wet' in 0, while guessing that metals alone are wetted gets 50. No nitride, silica or passivated face was among these. The search can miss a form's lowest cluster, and the slab, its mesh or a sheet's cell can be too small. A search of twice the effort from another seed, on 25 random pairs whose surface mostly stays intact, ended over 0.1 eV lower for 8 of 129 structures and as much higher for 1 (by at most 1.2 eV, or 11% of that one's binding against free atoms). It found 6 forms that the first hadn't, and missed 3. With a denser mesh (and a metal one layer thicker) or a wider sheet, the binding per atom of 12 clusters of four against free atoms moved by at most 0.09 eV (2%). Heaped less flat moved by at most 0.11 eV (10% of its mean size), but for one case whose new search missed the lowest heap, by 2.0 eV."], "members": [{"member": "2 atoms", "note": "In r²SCAN+rVV10 and RPBE its lone adatom is another, from a wider search. Its own record lists doubts.", "PBEsol": 0.88, "r²SCAN+rVV10": 0.92, "RPBE": 0.68}, {"member": "3 atoms", "note": "In r²SCAN+rVV10 and RPBE its lone adatom is another, from a wider search. Its own record lists doubts.", "PBEsol": 0.91, "r²SCAN+rVV10": 0.89, "RPBE": 0.71}, {"member": "4 atoms", "note": "In r²SCAN+rVV10 and RPBE its lone adatom is another, from a wider search. Its own record lists doubts.", "PBEsol": 0.73, "r²SCAN+rVV10": 0.73, "RPBE": 0.61}, {"member": "5 atoms", "note": "In r²SCAN+rVV10 and RPBE its lone adatom is another, from a wider search. Its own record lists doubts.", "PBEsol": 0.67, "r²SCAN+rVV10": 0.66, "RPBE": 0.54}, {"member": "6 atoms", "note": "In r²SCAN+rVV10 and RPBE its lone adatom is another, from a wider search. Its own record lists doubts.", "PBEsol": 0.75, "r²SCAN+rVV10": 0.69, "RPBE": 0.57}], "agreement": {"margin": 0.04, "all methods": {"on_each_member's_sign": {"agree": 5, "disagree": 0}, "on_each_pair's_order": {"agree": 7, "disagree": 0, "too_close_to_tell": 3}}, "r²SCAN+rVV10 against PBEsol": {"on_each_member's_sign": {"agree": 5, "disagree": 0}, "on_each_pair's_order": {"agree": 7, "disagree": 0, "too_close_to_tell": 3}, "mean_difference": -0.01, "mean_absolute_difference_as_percent_of_the_mean_size": 3.3, "mean_absolute_difference_in_changes_between_members_as_percent_of_their_mean_size": 34.9}, "RPBE against PBEsol": {"on_each_member's_sign": {"agree": 5, "disagree": 0}, "on_each_pair's_order": {"agree": 7, "disagree": 0, "too_close_to_tell": 3}, "mean_difference": -0.166, "mean_absolute_difference_as_percent_of_the_mean_size": 21.1, "mean_absolute_difference_in_changes_between_members_as_percent_of_their_mean_size": 36.5}}}]}